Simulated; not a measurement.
{"film": "amorphous In–Sn oxide (In:Sn = 5:1)", "defect": "an oxygen vacancy", "series": "Oxygen vacancies in amorphous In–Sn oxide (In:Sn = 5:1), from site to site", "method": "Plane-wave PAW DFT in our DFT code, at the one k-point (¼, ¼, ¼) and at the film's own fixed lattice. r²SCAN found the structures, with the middle of a smooth cutoff at 330 eV in the searches and then at 540 eV. HSE06, DD-PBE0 and HISS are single points at those structures, at 510 eV. DD-PBE0 has 1/ε∞ = 0.242 of exact exchange, by the film's calculated ε∞, and HISS is a double range-separated hybrid. An even number of electrons was relaxed without spin, and then tested for a lower magnetic state in r²SCAN, but in the hybrids only at saddles with a narrow gap. \"HSE06, relaxed\" is no single point, but has each structure converged again in HSE06. At each charge DFT relaxed starting structures about the site, and for a full shell that stayed there a learned potential proposed more. The lowest form at the site was taken, which needn't be the lowest in the cell. Where hops were searched, it then settled, step by step, into any lower minimum that it reaches with its electrons kept, either over less than 0.2 eV or, if that minimum is no hop away, by a way no higher than its lowest hop. Values are for the settled form unless they say otherwise. A vacancy lies at that O site of the perfect film which is left over when all O are matched to those by the least movement, so it can move while trapped electrons stay on some of the same metals. An ionised one often settles at another site, and its main level then includes that move. Annealing, which wasn't done, would let an ionised one find lower sites and the glass close up further about it, and so raise its levels. Where no other start held two electrons, some moved metals or an O by 1 to 3 Å to make room for them, and how fast such a form arises is unknown. A hop moves an O or H by over 1.5 Å to another site, or changes what an H is bonded to. It keeps any trapped electrons at every minimum and saddle on its way, and in r²SCAN has a barrier back of at least 0.15 eV. Its barrier is r²SCAN's highest saddle over the start, with no zero-point energy or correction for images. Where it has several, those within 0.1 eV of that one were tested too, and some lower ones, as where its prefactor is large. Its rate adds the waiting time over any of them that lengthens the wait by a quarter or more in some method. An untested one may still be the slowest. A rate is along that one way, and counts no time in any minimum but the start. A hop's end may fall further. A single hop may be undone, so these aren't the activation energies of diffusion. Climbing-image nudged elastic bands (NEBs) ran towards the likeliest neighbouring minima. A saddle was sought at each hump, and any that converged was relaxed down both sides, until saddles, or NEBs with no hump, joined the two ends, or a few rounds had run. The lowest hops found are given, with each sort of end in turn. Rates are from harmonic transition-state theory with quantum modes and no thermal expansion, times Skodje and Truhlar's tunnelling factor for a parabolic barrier. A prefactor is one saddle's rate divided by exp(−barrier/kT), so it includes the zero-point energy, which the barrier leaves out. Every method's rate has r²SCAN's prefactor, in which any other mode within 15 cm⁻¹ of zero counts as 15. The modes are the whole cell's, at the lower cutoff. Structures and charges are r²SCAN's. A metal counts as bonded to O and to H within 2.65 and 2.45 Å for In and 2.6 and 2.35 Å for Sn. A bond to O is broken or made if it passes that by 0.15 Å on both sides. Coordinates are in Å from the O, the vacant site, the H or the middle of two H.", "film's_making": "The film is modelled by 6 cubic and periodic cells of 155 atoms, with no surface and no hydrogen of their own. They're fully oxidised (In at +3, Sn at +4), so no cation dopes them, and they have no carriers. A learned potential cooled each from a melt, at 30 K/ps from 1,900 to 700 K, at no pressure. Its cations began mixed at random, and cells so small can't show whether they would separate. 3 more of this film's cells were dropped for beginning to crystallise. r²SCAN relaxed the cells to zero pressure, though a cube keeps a shear stress, mostly of 1 to 2 GPa, and aged them: it put a vacancy (neutral, and +2) or a proton at each O, or a hydride beside each metal atom, relaxed, undid that and relaxed again, and kept forms that were over 0.04 eV lower with no O–O or metal–metal bond. A wider search can still find lower ones. A sputtered or ALD film isn't made so, and its structure may differ.", "known_errors": "A random sample of defects was repeated, across some tens of amorphous oxides of In or Sn with various other cations. At the same structures, 55 r²SCAN barriers differed in VASP by 0.04 eV (root mean square; 5% of their mean). Against the RPA at the same structures, 227 barriers differed by 14% of their mean in r²SCAN, 8% in HSE06, 7% in DD-PBE0 and 18% in HISS (root mean squares). On average r²SCAN's were 7% lower, and HISS's 7% higher. The following tests are of the same methods in amorphous In–Ga–Zn oxides, and not in this film. At 34 sites r²SCAN's search was repeated with twice the effort and another seed. Of their 50 lowest barriers, 37 stayed within 0.05 eV. The rest moved by a median of 24%, and three several-fold, mostly as the defect began in another form. At the full cutoff and with opposite finite differences, 12 hops' r²SCAN prefactors moved by 0.08 of a decade (root mean square; 20%), but the harmonic approximation itself wasn't tested. Converged again in cells eight times as large, in r²SCAN at the lower cutoff, 61 barriers moved by 0.10 eV (root mean square; 12% of their mean), and most where the defect rearranges the film widely. Nine more had saddles whose filled level lay over r²SCAN's conduction edge or within 0.3 eV of it, and at least four of those ionised. Even with their electrons kept at the defect, the nine fell by 25% on average (17% in HSE06 at those structures), and two by over 75%. ", "lab_check": "Nothing that this method gives for defects in this film has been checked against measurements. Against six measured amorphous oxides with Sn or Mg, HSE06's gaps were on average 31% too narrow, and HISS's and DD-PBE0's 12 and 15% off (root mean squares). What follows is of the same method in oxides of In, Ga and Zn alone. We found no measured barrier or rate that is known to be this defect's, so these values are unchecked. Models of films' anneals and transistors' drift that were built on like calculations have missed their tests against measurements.", "cell": {"atoms": "In50 Sn10 O95", "side_Å": 12.69, "film's_density_g/cm³": 6.92}, "site": "cell 6, site 137 (In2Sn2), an O that was chosen at random, apart from its cell's others", "charges": [{"charge": "+2", "start": {"vacant_O_site_in_the_perfect_film": {"its_metals_(and_how_many_O_each_has)": "Sn at 2.13 Å (6 O), In at 2.17 Å (5 O), Sn at 2.20 Å (6 O), In at 2.40 Å (7 O)", "Bader_charge_e": -1.32, "electron's_potential_energy_over_the_mean_at_O_eV": -0.47}}, "search": "14 relaxations at neighbouring places, 30 NEBs and 28 saddles", "hops": [{"hop": "the vacancy moves", "saddles_on_the_way": 2, "film's_change": {"furthest_move": "O by 2.20 Å", "move_over_0.5_Å": "3 O and 2 In", "bonds_broken": "3 In–O", "bonds_made": "4 In–O and 1 Sn–O"}, "saddle": {"its_unstable_mode_moves_most": "O", "moving_O's_metals": "In at 2.02 Å (5 O), Sn at 2.05 Å (5 O), In at 2.41 Å (5 O), Sn at 2.58 Å (6 O)", "atoms_within_3.5_Å_of_the_moving_O_xyz": "O 0.00 0.00 0.00; In 0.04 1.53 -1.32; Sn -0.87 -1.85 -0.23; In -0.69 0.31 2.29; O -0.44 -1.71 1.75; O 0.78 1.69 1.77; Sn 2.34 0.78 0.77; O 0.64 0.09 -2.80; O 0.56 -2.49 -1.48; O 2.15 1.93 -0.94; O -2.13 -1.50 -1.73; O 2.27 -0.64 2.15; In 2.19 -1.31 -2.09; O -2.70 0.85 1.95; O 3.44 -0.44 -0.45", "imaginary_wavenumber_cm⁻¹": 66}, "end": {"metals_about_the_emptied_site": "In2Sn"}, "end_over_the_start_eV": {"r²SCAN": -0.08, "HSE06": -0.09, "DD-PBE0": -0.09, "HISS": -0.11, "HSE06, relaxed": -0.07}, "barrier_eV": {"r²SCAN": 0.29, "HSE06": 0.24, "DD-PBE0": 0.25, "HISS": 0.17, "HSE06, relaxed": 0.27}, "barrier's_range_across_methods": {"eV": 0.12, "percent_of_their_mean": 48}, "zero-point_change_eV": 0.02, "other_saddles_that_slow_it": [{"over_r²SCAN's_highest_eV": {"r²SCAN": -0.19, "HSE06": -0.13, "DD-PBE0": -0.13, "HISS": -0.04}, "imaginary_wavenumber_cm⁻¹": 42, "zero-point_change_eV": 0.0, "prefactor_THz": {"100 °C": 0.32, "250 °C": 0.32, "400 °C": 0.32}}], "rates": {"100 °C": {"prefactor_THz": 0.39, "log10_of_the_rate_per_second": {"r²SCAN": 7.7, "HSE06": 8.3, "DD-PBE0": 8.3, "HISS": 9.1, "HSE06, relaxed": 8.0}, "range_in_decades": 1.4}, "250 °C": {"prefactor_THz": 0.43, "log10_of_the_rate_per_second": {"r²SCAN": 8.8, "HSE06": 9.3, "DD-PBE0": 9.2, "HISS": 9.8, "HSE06, relaxed": 9.0}, "range_in_decades": 0.9}, "400 °C": {"prefactor_THz": 0.45, "log10_of_the_rate_per_second": {"r²SCAN": 9.5, "HSE06": 9.8, "DD-PBE0": 9.8, "HISS": 10.1, "HSE06, relaxed": 9.6}, "range_in_decades": 0.7}}, "notes": ["Its rates count the other saddle given too, while the barrier and the prefactor beside them are those of r²SCAN's highest alone. A height over it is from single points at both saddles, as the search left them, with spin tested only at a narrow gap. Relaxed HSE06 takes HSE06's."]}, {"hop": "the vacancy moves", "saddles_on_the_way": 1, "film's_change": {"furthest_move": "O by 2.16 Å", "move_over_0.5_Å": "3 O", "bonds_broken": "1 In–O and 1 Sn–O", "bonds_made": "2 In–O and 1 Sn–O"}, "saddle": {"its_unstable_mode_moves_most": "O", "moving_O's_metals": "Sn at 1.97 Å (5 O), In at 2.09 Å (5 O), In at 2.38 Å (6 O)", "atoms_within_3.5_Å_of_the_moving_O_xyz": "O 0.00 0.00 0.00; Sn -0.23 1.65 1.05; In -0.48 -0.48 -1.98; In -0.63 -1.59 1.66; O -0.18 0.28 2.49; O 1.35 -1.59 -1.66; O -2.10 -1.57 -1.20; Sn 2.63 -1.19 -0.10; O -0.45 2.77 -0.71; O 1.54 -1.97 1.58; O -2.04 0.93 -2.46; O 0.65 0.91 -3.14; O -0.51 -3.33 0.36; O -2.92 -0.61 1.78", "imaginary_wavenumber_cm⁻¹": 82}, "end": {"metals_about_the_emptied_site": "InSn2"}, "end_over_the_start_eV": {"r²SCAN": 0.2, "HSE06": 0.14, "DD-PBE0": 0.15, "HISS": 0.1}, "barrier_eV": {"r²SCAN": 0.52, "HSE06": 0.53, "DD-PBE0": 0.53, "HISS": 0.56, "HSE06, relaxed": 0.5}, "barrier's_range_across_methods": {"eV": 0.06, "percent_of_their_mean": 11}, "zero-point_change_eV": 0.01, "rates": {"100 °C": {"prefactor_THz": 0.97, "log10_of_the_rate_per_second": {"r²SCAN": 4.9, "HSE06": 4.9, "DD-PBE0": 4.9, "HISS": 4.4, "HSE06, relaxed": 5.2}, "range_in_decades": 0.8}, "250 °C": {"prefactor_THz": 1.0, "log10_of_the_rate_per_second": {"r²SCAN": 7.0, "HSE06": 6.9, "DD-PBE0": 6.9, "HISS": 6.6, "HSE06, relaxed": 7.2}, "range_in_decades": 0.6}, "400 °C": {"prefactor_THz": 1.1, "log10_of_the_rate_per_second": {"r²SCAN": 8.1, "HSE06": 8.1, "DD-PBE0": 8.1, "HISS": 7.8, "HSE06, relaxed": 8.3}, "range_in_decades": 0.4}}, "notes": ["At the end, relaxing in HSE06 led to another structure, with a move of 0.6 Å, so that has no value."]}, {"hop": "the vacancy moves", "saddles_on_the_way": 2, "film's_change": {"furthest_move": "O by 2.48 Å", "move_over_0.5_Å": "5 O and 1 Sn", "bonds_broken": "4 In–O", "bonds_made": "4 In–O and 1 Sn–O"}, "saddle": {"its_unstable_mode_moves_most": "O", "moving_O's_metals": "Sn at 2.01 Å (6 O), In at 2.17 Å (6 O), Sn at 2.46 Å (6 O), In at 2.52 Å (5 O)", "atoms_within_3.5_Å_of_the_moving_O_xyz": "O 0.00 0.00 0.00; Sn -1.43 -0.43 -1.34; In 1.18 -1.47 1.06; Sn 1.72 1.76 0.11; In -1.47 1.36 1.54; O 1.97 0.47 1.58; O -2.10 1.50 -0.59; O 0.02 2.65 0.89; O -2.14 -2.12 -0.28; O -0.32 -1.56 -2.64; O -0.53 0.95 -2.90; In -0.76 2.70 -1.71; O -0.42 -2.72 1.85; O -0.56 0.53 3.24; O 1.18 -3.09 -0.42; O 3.20 0.97 -1.02", "imaginary_wavenumber_cm⁻¹": 53}, "end": {"metals_about_the_emptied_site": "In3Sn"}, "end_over_the_start_eV": {"r²SCAN": 0.21, "HSE06": 0.27, "DD-PBE0": 0.27, "HISS": 0.34, "HSE06, relaxed": 0.26}, "barrier_eV": {"r²SCAN": 0.54, "HSE06": 0.68, "DD-PBE0": 0.67, "HISS": 0.86, "HSE06, relaxed": 0.67}, "barrier's_range_across_methods": {"eV": 0.32, "percent_of_their_mean": 47}, "zero-point_change_eV": -0.05, "rates": {"100 °C": {"prefactor_THz": 28.0, "log10_of_the_rate_per_second": {"r²SCAN": 6.1, "HSE06": 4.3, "DD-PBE0": 4.4, "HISS": 1.8, "HSE06, relaxed": 4.4}, "range_in_decades": 4.3}, "250 °C": {"prefactor_THz": 25.0, "log10_of_the_rate_per_second": {"r²SCAN": 8.2, "HSE06": 6.9, "DD-PBE0": 6.9, "HISS": 5.1, "HSE06, relaxed": 7.0}, "range_in_decades": 3.1}, "400 °C": {"prefactor_THz": 23.0, "log10_of_the_rate_per_second": {"r²SCAN": 9.3, "HSE06": 8.3, "DD-PBE0": 8.3, "HISS": 6.9, "HSE06, relaxed": 8.4}, "range_in_decades": 2.4}}}]}, {"charge": "0", "start": {"vacant_O_site_in_the_perfect_film": {"its_metals_(and_how_many_O_each_has)": "Sn at 2.13 Å (6 O), In at 2.17 Å (5 O), Sn at 2.20 Å (6 O), In at 2.40 Å (7 O)", "Bader_charge_e": -1.32, "electron's_potential_energy_over_the_mean_at_O_eV": -0.47}, "trapped_electrons": {"of_the_highest_filled_level": "Sn with 5 O has 17% (and gains 0.70 e), In with 4 O has 13% (and gains 0.33 e)", "closest_of_those_metals": "Sn–In at 3.03 Å, against 3.59 in the perfect film"}}, "search": "15 relaxations at neighbouring places, 11 NEBs and 10 saddles", "ionising": "It can give electrons to the conduction band. In r²SCAN the lowest such way found has its top 0.01 eV over the start. That is only an upper bound, and has no rate, since the band lies well over its true edge at this k-point.", "hops": "None with a converged saddle and its electrons trapped all the way was found within about 3.5 eV, which doesn't show that there is none.", "notes": ["The search went on past any minimum in which its electrons stayed on the same two metals, or in the same lone pair of a Sn, Sb or Ge, and counted that as its own site."]}], "note_on_the_runs": "A run of rough relaxations has up to four, with the time of all and the steps of the longest.", "run_times": ["rough r²SCAN relaxations of a search, in our DFT code, 8 runs (154 atoms): 252 to 1,114 s each on 4 vCPUs (AMD EPYC, Intel Xeon).", "rough r²SCAN bands, with their saddles and descents, in our DFT code, 41 runs (154 atoms): 179 to 3,487 s each on 4 vCPUs (AMD EPYC, Intel Xeon).", "r²SCAN saddle search and single point, in our DFT code, 3 runs (154 atoms): 171 to 395 s each on 8 vCPUs (AMD EPYC, Intel Xeon).", "single points in HSE06, DD-PBE0, HISS, with the search for lower states, in our DFT code, 3 runs (154 atoms): 44 to 56 s each on one H100.", "HSE06 saddle search and single point, in our DFT code, 2 runs (154 atoms): 28 to 30 s each on one H100.", "r²SCAN relaxation and single point, in our DFT code, 4 runs (154 atoms): 324 to 513 s each on 8 vCPUs (Intel Xeon).", "single points in HSE06, DD-PBE0, HISS, with the search for lower states, in our DFT code, 3 runs (154 atoms): 606 to 954 s each on 16 vCPUs (AMD EPYC, Intel Xeon).", "HSE06 relaxation and single point, in our DFT code, 2 runs (154 atoms): 366 to 472 s each on 16 vCPUs (AMD EPYC).", "the whole cell's rough r²SCAN force constants, by finite differences, in our DFT code, 5 runs (154 atoms): 161 to 194 s each on one H100.", "HSE06 saddle search and single point, in our DFT code (154 atoms): 763 s on 16 vCPUs (AMD EPYC).", "HSE06 relaxation and single point, in our DFT code (154 atoms): 23 s on one H100.", "single points in r²SCAN, HSE06, DD-PBE0, HISS, with the search for lower states, in our DFT code, 2 runs (154 atoms): 44 to 45 s each on one H100."]}